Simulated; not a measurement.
{"formula": "La3Ga5GeO14", "space_group": "P321", "property": "dielectric response", "method": {"name": "r²SCAN perturbation theory, at 0 K", "program": "dft", "known_error": "In our tests against measurements, in r²SCAN, electronic permittivities of main-group and closed-shell compounds were typically 4% too high (65 crystals)."}, "notes": ["The indices and the reflectance, at normal incidence, hold well below the gap and above the vibrations, and the polarisability is by Clausius and Mossotti's relation. A single permittivity is a mean over directions, and the single index and the reflectance follow from the mean electronic permittivity. The principal indices are listed lowest first, and the birefringence is their spread.", "Tensors have x along a and y in the plane of a and b, and a Born tensor is that of the atom at its site's listed position, with a row for each direction of the field. An element's sites are numbered in the structure's order.", "The listed frequencies are harmonic, at Γ and transverse, with each degenerate set given once, and a negative one is imaginary. Stability away from Γ wasn't calculated.", "The remaining notes are on the crystal's structure and ground state.", "The gap in r²SCAN is typically 20 to 30% too narrow, by our tests."], "caution": "Some of these results are doubtful; see the notes after them.", "structure": {"cell": {"a": 8.234, "c": 5.067}, "sites": [["La", "3e", 0.4231, 0, 0], ["Ga", "2d", "1/3", "2/3", 0.4692], ["Ga", "3f", 0.7635, 0, 0.5], ["Ge", "1a", 0, 0, 0], ["O", "2d", "1/3", "2/3", 0.8245], ["O", "6g", 0.0785, 0.2122, 0.7731], ["O", "6g", 0.1491, 0.6946, 0.3064]], "relaxed_in": "r²SCAN", "starting_structure": "a guess, made by putting other elements into another crystal's structure, and relaxing or resizing it with learned potentials"}, "values": {"static_permittivity": null, "electronic_permittivity": 3.81, "ionic_permittivity": null, "refractive_index": 1.95, "principal_refractive_indices": [1.95, 1.95, 1.953], "birefringence": 0.002, "reflectance_below_the_gap": 0.104, "electronic_polarisability_Å3_per_formula_unit": 34.3, "static_permittivity_tensor": null, "electronic_permittivity_tensor": [[3.8, 0, 0], [0, 3.8, 0], [0, 0, 3.81]], "born_charges_e": [{"site": "La", "mean": 4.13, "tensor": [[4.53, 0, 0], [0, 4.22, -0.17], [0, -0.07, 3.65]]}, {"site": "Ga1", "mean": 2.58, "tensor": [[2.44, -0.09, 0], [0.09, 2.44, 0], [0, 0, 2.87]]}, {"site": "Ga2", "mean": 3.04, "tensor": [[3.11, 0, 0], [0, 2.77, 0.2], [0, 0.05, 3.23]]}, {"site": "Ge", "mean": 3.98, "tensor": [[3.9, 0, 0], [0, 3.9, 0], [0, 0, 4.16]]}, {"site": "O1", "mean": -2.21, "tensor": [[-2.16, 0.06, 0], [-0.06, -2.16, 0], [0, 0, -2.32]]}, {"site": "O2", "mean": -2.21, "tensor": [[-2.06, 0.26, 0.5], [0.26, -2.3, 0.16], [0.45, 0.09, -2.27]]}, {"site": "O3", "mean": -2.16, "tensor": [[-2.39, 0.15, 0.07], [0.07, -2.05, -0.31], [0.08, -0.3, -2.04]]}], "infrared_active_frequencies_cm-1": [-27, 95, 105, 108, 109, 122, 147, 162, 177, 180, 201, 201, 234, 242, 270, 275, 291, 305, 326, 348, 353, 420, 459, 482, 486, 539, 539, 606, 612, 660, 669, 720, 737, 754], "permittivity_that_each_adds": null, "other_optical_frequencies_cm-1": [120, 177, 211, 237, 340, 499, 604, 674, 713, 772], "highest_polar_longitudinal_frequency_cm-1": 760}, "ground_state": {"method": "r²SCAN", "program": "dft", "energy_above_hull_meV_per_atom": 0, "magnetic_order": "none"}, "notes_on_the_results": {"notes": ["The static permittivity is too unsure to count as a result. A polar vibration, at 27i cm⁻¹, is too near zero to tell whether the crystal would distort, since for such a vibration a real frequency under 28 cm⁻¹ can't be told from an imaginary one. From the electrons and the real vibrations alone, the static permittivity would be 18.0 in the plane of a and b and 9.79 along c, with a mean of 15.2. That leaves out a polar vibration that came out imaginary or at zero, so a real crystal's value may be far higher for a field along that vibration's dipole.", "The lowest optical vibration's kinetic energy is 68% O and 25% La, and the highest one's 95% O.", "By site, the lowest vibration's kinetic energy is 58% O3 and 25% La."]}, "run_times": {"this_property": ["r²SCAN DFPT Γ-point phonons, permittivity and Born charges with their ground state (23 atoms, 36 k-points, further k-points of its own for the field's response): 75 s on 16 vCPUs (AMD EPYC)."]}}